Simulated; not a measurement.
{"material": "R-3m PtCoO₂(01-12) on Pca2₁ CoAsS(120)", "family": "metals on semiconductors and insulators", "design": {"substrate": "CoAsS", "film": "PtCoO2", "fit": 1}, "method": "One abrupt interface between two stoichiometric slabs in vacuum, at 0 K, with the film strained to the substrate. Indices are on the axes of each space group's standard setting. Each crystal was relaxed beforehand in r²SCAN+rVV10 in VASP. The learned potential PET-MAD ranked its faces and endings, and with D3 chose the arrangement, and but for magnetic metals and some other magnets set the film's thinning and inner displacements and each slab's far face, which DFT holds as they are. r²SCAN+rVV10 in our DFT code (PAW, 480 eV, dipole correction) relaxed up to 6 Å on each side of the interface, and the same atoms of each slab alone, for up to three pairs of endings. The values are those of the pair with the highest work of separation less the cost of its two cuts, which is the potential's less what the bare slabs gain in DFT. Band edges are those of the unstrained bulk crystals in HSE06, plus any spin–orbit shift from r²SCAN in VASP, lined up by the atoms' potentials in each slab's middle, and followed to the interface along any field there.", "check_against_measurements": {"summary": "The barriers were compared with published measurements on 249 pairs, whatever face was measured and with a pair's two barriers related by its measured gap, and were 0.45 eV off for electrons and 0.53 for holes (root mean square), with the largest misses on wide gaps. Their differences between two substrates under one metal beat predicting none, though for electrons only narrowly without the gaps of over 5 eV, but those between two metals on one substrate didn't: they were 0.44 eV off against 0.38, though 70% of those measured at 0.2 eV or more had the right sign. The works were compared with those of 62 pairs, mostly from liquid drops on ceramics or glass and then raised by 28% (the median by which the solid metals' calculated surface energies exceed their liquids' measured surface tensions), and were 0.76 J/m² too high on average, most of all on nitrides, SiC and diamond, and their differences were worse than predicting none (1.04 against 0.54 J/m²). The dipole is unchecked. Where two metals' barriers were calculated to differ by 0.65 eV or more, the measured difference was typically a third of that, so a ranking of metals is the calculation's, and may not hold in real contacts. The 25 electron barriers that were calculated at 0.6 eV or less, with 1.5 eV or more for holes, were 0.5 eV too low on average. About a fifth of the library was added after this comparison: most of its magnets, ordered alloys and semimetals, every crystal of over 24 atoms, and those with Pr, Nd or a noble gas. Eleven electron barriers with those metals, seven of them Cr's, were then 0.77 eV off, or 0.43 without Cr on BN, which was 2.2 eV too low. Three more were stopped unfinished.", "properties": {"electron barrier": {"bar": "missed, with an error in a change of substrate of 0.63 eV, against a bar of 0.40 and 1.31 for predicting no change", "least_change_taken_as_resolved": "0.65 eV"}, "hole barrier": {"bar": "missed, with an error in a change of substrate of 0.80 eV, against a bar of 0.40 and 1.71 for predicting no change", "least_change_taken_as_resolved": "0.8 eV"}}, "failed": {"a barrier's change between two metals on one substrate": "an error of 0.44 eV, against a bar of 0.40 and 0.38 for predicting no change", "work of separation": "an error in a change of 1.04 J/m², against a bar of 0.45 and 0.54 for predicting no change"}}, "warnings": ["Nothing tests how far the two crystals would react in time, or whether this interface could be grown. Other faces, endings or oxygen contents can give very different values."], "caution": "Some of these results are doubtful; see the notes after them.", "substrate": {"formula": "CoAsS", "space_group": "Pca2_1", "lattice_lengths_A": [5.544, 5.55, 5.539], "face": "(120)", "cells_in_the_ending": 1, "outer_planes_before_relaxing": "CoS, As₂S at 0.6 Å, Co₂ at 1.5 Å, As₂S₂ at 2.5 Å (the cut goes through a plane of CoAs₂S₂, and leaves it partly filled, with CoS)", "on_the_relaxed_bare_face": "each element's outermost atom lies at a depth of 0.0 Å for S, 0.4 Å for Co and 0.5 Å for As", "hse06_gap_eV": 1.78, "r2scan_rvv10_gap_without_spin_orbit_coupling_eV": 1.12, "spin_orbit_coupling_included": true, "bare_ionisation_energy_eV": 5.74, "bare_electron_affinity_eV": 3.96}, "film": {"formula": "PtCoO2", "space_group": "R-3m", "lattice_lengths_A": [2.815, 2.815, 17.819], "face": "(01-12)", "cells_in_the_ending": 1, "outer_planes_before_relaxing": "O, PtCo at 0.5 Å, O at 1.1 Å, O at 2.4 Å", "on_the_relaxed_bare_face": "each element's outermost atom lies at a depth of 0.0 Å for O, 0.5 Å for Co and 0.6 Å for Pt", "note": "The lattice lengths are the unstrained crystal's, and the bare levels the strained film's.", "bare_work_function_eV": 5.07}, "fit": "4 cells of PtCoO₂(01-12) on 1 of CoAsS(120), with [2-1-10] along [001], in 68.7 Å² and 188 atoms; the film is strained by +0.7% and −1.6% in the plane and +0.5% along its normal", "values": {"electron_barrier_eV": 0.83, "hole_barrier_eV": 0.95, "work_of_separation_J_per_m2": 1.29, "shortest_distance_across_A": 1.99, "interface_dipole_eV": 0.29}, "standard_errors": {}, "definitions": {"electron_barrier_eV": "The substrate's conduction edge less the Fermi level.", "hole_barrier_eV": "The Fermi level less the substrate's valence edge.", "work_of_separation_J_per_m2": "The energy to part the interface into two relaxed slabs, with the film still strained.", "shortest_distance_across_A": "The shortest distance between an atom of the substrate and one of the film.", "interface_dipole_eV": "How far joining raises the film's levels against the substrate's, from where a common vacuum level puts them."}, "search": ["the learned potential PET-MAD, with D3's dispersion, relaxed 32 placings, and has a work of separation of 1.34 J/m² for this one", "CoAsS ends, before relaxing and in one cell of its face, in CoS, As₂S at 0.6 Å, Co₂ at 1.5 Å, As₂S₂ at 2.5 Å (the cut goes through a plane of CoAs₂S₂, and leaves it partly filled, with CoS)", "PtCoO₂ ends, before relaxing and in one cell of its face, in O, PtCo at 0.5 Å, O at 1.1 Å, O at 2.4 Å"], "other_endings": [], "bonding": "shortest distance across 1.99 Å (O–As, the film's atom first); contacts within 1.17 times their covalent radii and 0.7 Å of both atoms' shortest: O–As 1.5 per nm² at 1.99 Å, O–Co 1.5 per nm² at 2.00 Å, Co–S 1.5 per nm² at 2.17 Å, Co–Co 1.5 per nm² at 2.34 Å, Pt–As 2.9 per nm² at 2.51–2.55 Å, Co–As 1.5 per nm² at 2.52 Å, Pt–S 1.5 per nm² at 2.58 Å", "structure": {"cell_A": [[5.539, 0.0, 0.0], [0.0, 12.399, 0.0], [0.0, 0.0, 48.0]], "symbols": "S Co As As S Co Co S As S As Co Co As S As S Co Co S As S As Co Co As S As S Co Co S As S As Co Co As S As S Co Co S As S As Co Co As S As S Co Co S As S As Co Co As S As S Co Co S As S As Co Co As S As S Co Co S As S As Co Co As S As S Co Co S As S As Co Co As S As S Co Co S As As Co S O Co Pt O O Co Pt O O Co Pt O O Co Pt O O Co Pt O O Co Pt O O Co Pt O O Co Pt O O Co Pt O O Co Pt O O Co Pt O O Co Pt O O Co Pt O O Co Pt O O Co Pt O O Co Pt O O Co Pt O O Co Pt O O Co Pt O O Co Pt O", "substrate_atoms": 108, "positions_from_the_learned_potential_A": [[3.46, 7.25, 6.84], [5.45, 7.91, 7.29], [1.94, 8.9, 7.59], [1.96, 11.44, 7.36], [0.72, 5.93, 7.5], [2.7, 5.72, 8.37], [0.09, 11.59, 8.62], [3.46, 11.46, 9.17], [4.84, 5.23, 9.19], [3.49, 2.22, 9.29], [4.84, 8.38, 9.38], [5.49, 3.01, 9.67], [2.76, 9.31, 9.75], [2.09, 3.95, 9.81], [0.68, 10.12, 10.01], [2.09, 7.1, 10.03], [0.71, 0.9, 9.87], [2.78, 0.62, 10.75], [5.53, 6.78, 10.95], [3.45, 6.49, 11.76], [4.9, 0.32, 11.7], [3.45, 9.65, 11.82], [4.87, 3.44, 11.8], [0.01, 10.47, 12.08], [2.77, 4.38, 12.13], [2.13, 11.44, 12.38], [0.68, 5.2, 12.39], [2.12, 2.15, 12.41], [0.67, 8.32, 12.46], [2.77, 8.05, 13.27], [0.0, 1.84, 13.39], [3.44, 1.56, 14.22], [4.89, 7.75, 14.22], [3.44, 4.69, 14.27], [4.89, 10.88, 14.28], [0.0, 5.52, 14.54], [2.77, 11.82, 14.61], [2.12, 6.46, 14.87], [0.67, 0.25, 14.87], [2.12, 9.59, 14.92], [0.67, 3.38, 14.93], [2.77, 3.09, 15.75], [0.0, 9.29, 15.87], [3.44, 9.0, 16.7], [4.89, 2.79, 16.71], [3.44, 12.13, 16.75], [4.89, 5.92, 16.76], [0.0, 0.56, 17.02], [2.77, 6.86, 17.09], [2.12, 1.5, 17.35], [0.67, 7.69, 17.36], [2.12, 4.63, 17.4], [0.67, 10.82, 17.41], [2.77, 10.53, 18.24], [0.0, 4.33, 18.36], [3.44, 4.04, 19.18], [4.89, 10.23, 19.19], [3.44, 7.17, 19.24], [4.89, 0.96, 19.24], [0.0, 8.0, 19.5], [2.77, 1.9, 19.57], [2.12, 8.94, 19.83], [0.67, 2.73, 19.84], [2.12, 12.07, 19.89], [0.67, 5.86, 19.89], [2.77, 5.58, 20.72], [0.0, 11.77, 20.84], [3.44, 11.49, 21.66], [4.89, 5.28, 21.67], [3.44, 2.21, 21.72], [4.89, 8.4, 21.72], [0.0, 3.04, 21.98], [2.77, 9.34, 22.05], [2.12, 3.99, 22.31], [0.67, 10.18, 22.32], [2.12, 7.11, 22.37], [0.67, 0.9, 22.37], [2.77, 0.62, 23.2], [0.0, 6.81, 23.32], [3.44, 6.53, 24.14], [4.88, 0.32, 24.17], [3.44, 9.67, 24.2], [4.89, 3.42, 24.21], [5.53, 10.49, 24.47], [2.78, 4.38, 24.51], [2.1, 11.44, 24.77], [0.68, 5.19, 24.79], [2.11, 2.15, 24.87], [0.68, 8.36, 24.84], [2.76, 8.08, 25.65], [5.53, 1.86, 25.84], [3.44, 1.57, 26.67], [4.87, 7.79, 26.57], [3.46, 4.63, 26.64], [4.85, 11.0, 26.74], [0.04, 5.43, 26.9], [2.71, 11.9, 26.9], [2.14, 6.4, 27.17], [0.71, 0.29, 27.29], [2.1, 9.74, 27.33], [0.64, 3.32, 27.48], [2.72, 3.12, 28.02], [5.52, 9.33, 28.22], [3.52, 9.1, 29.08], [4.38, 2.64, 29.4], [4.93, 6.1, 28.92], [2.91, 6.99, 29.26], [0.88, 7.77, 29.35], [5.48, 4.49, 41.16], [4.1, 3.4, 40.64], [5.48, 6.37, 40.6], [5.48, 2.15, 40.19], [4.1, 3.79, 38.84], [5.48, 2.62, 38.33], [4.1, 5.73, 38.29], [4.1, 1.47, 37.79], [5.49, 3.13, 36.5], [4.1, 1.97, 35.97], [5.48, 5.07, 35.97], [5.49, 0.8, 35.44], [4.11, 2.45, 34.14], [5.5, 1.29, 33.61], [4.09, 4.39, 33.67], [4.07, 6.33, 33.18], [0.01, 1.77, 31.8], [3.97, 6.81, 31.33], [5.5, 3.7, 31.31], [5.39, 5.64, 30.75], [5.48, 10.69, 41.16], [4.1, 9.6, 40.64], [5.48, 0.17, 40.6], [5.48, 8.35, 40.19], [4.1, 9.99, 38.84], [5.48, 8.82, 38.33], [4.1, 11.93, 38.29], [4.1, 7.67, 37.79], [5.49, 9.33, 36.5], [4.1, 8.17, 35.97], [5.48, 11.27, 35.97], [5.49, 7.0, 35.46], [4.08, 8.67, 34.17], [5.45, 7.5, 33.65], [4.11, 10.61, 33.64], [4.12, 0.13, 33.04], [5.37, 8.02, 31.86], [4.17, 0.62, 31.16], [5.49, 10.01, 31.33], [0.01, 11.87, 30.71], [2.71, 4.49, 41.16], [1.33, 3.4, 40.64], [2.72, 6.37, 40.6], [2.71, 2.15, 40.19], [1.33, 3.79, 38.84], [2.71, 2.62, 38.33], [1.33, 5.73, 38.29], [1.33, 1.47, 37.79], [2.72, 3.13, 36.5], [1.33, 1.97, 35.97], [2.72, 5.07, 35.97], [2.72, 0.8, 35.43], [1.35, 2.45, 34.14], [2.74, 1.3, 33.58], [1.33, 4.39, 33.62], [1.3, 6.32, 33.13], [2.75, 1.8, 31.72], [1.21, 6.88, 31.31], [2.67, 3.73, 31.13], [2.6, 5.72, 30.69], [2.71, 10.69, 41.16], [1.33, 9.6, 40.64], [2.72, 0.17, 40.6], [2.71, 8.35, 40.19], [1.33, 9.99, 38.84], [2.71, 8.82, 38.33], [1.33, 11.93, 38.29], [1.33, 7.67, 37.79], [2.72, 9.33, 36.5], [1.33, 8.17, 35.97], [2.72, 11.27, 35.97], [2.71, 7.0, 35.46], [1.31, 8.68, 34.16], [2.68, 7.5, 33.65], [1.36, 10.6, 33.6], [1.37, 0.13, 33.06], [2.63, 8.01, 31.83], [1.39, 0.54, 31.24], [2.72, 10.0, 31.23], [2.75, 11.9, 30.63]], "relaxed_positions_A": [[3.46, 7.25, 6.84], [5.45, 7.91, 7.29], [1.94, 8.9, 7.59], [1.96, 11.44, 7.36], [0.72, 5.93, 7.5], [2.7, 5.72, 8.37], [0.09, 11.59, 8.62], [3.46, 11.46, 9.17], [4.84, 5.23, 9.19], [3.49, 2.22, 9.29], [4.84, 8.38, 9.38], [5.49, 3.01, 9.67], [2.76, 9.31, 9.75], [2.09, 3.95, 9.81], [0.68, 10.12, 10.01], [2.09, 7.1, 10.03], [0.71, 0.9, 9.87], [2.78, 0.62, 10.75], [5.53, 6.78, 10.95], [3.45, 6.49, 11.76], [4.9, 0.32, 11.7], [3.45, 9.65, 11.82], [4.87, 3.44, 11.8], [0.01, 10.47, 12.08], [2.77, 4.38, 12.13], [2.13, 11.44, 12.38], [0.68, 5.2, 12.39], [2.12, 2.15, 12.41], [0.67, 8.32, 12.46], [2.77, 8.05, 13.27], [0.0, 1.84, 13.39], [3.44, 1.56, 14.22], [4.89, 7.75, 14.22], [3.44, 4.69, 14.27], [4.89, 10.88, 14.28], [0.0, 5.52, 14.54], [2.77, 11.82, 14.61], [2.12, 6.46, 14.87], [0.67, 0.25, 14.87], [2.12, 9.59, 14.92], [0.67, 3.38, 14.93], [2.77, 3.09, 15.75], [0.0, 9.29, 15.87], [3.44, 9.0, 16.7], [4.89, 2.79, 16.71], [3.44, 12.13, 16.75], [4.89, 5.92, 16.76], [0.0, 0.56, 17.02], [2.77, 6.86, 17.09], [2.12, 1.5, 17.35], [0.67, 7.69, 17.36], [2.12, 4.63, 17.4], [0.67, 10.82, 17.41], [2.77, 10.53, 18.24], [0.0, 4.33, 18.36], [3.44, 4.04, 19.18], [4.89, 10.23, 19.19], [3.44, 7.17, 19.24], [4.89, 0.96, 19.24], [0.0, 8.0, 19.5], [2.77, 1.9, 19.57], [2.12, 8.94, 19.83], [0.67, 2.73, 19.84], [2.12, 12.07, 19.89], [0.67, 5.86, 19.89], [2.77, 5.58, 20.72], [0.0, 11.77, 20.84], [3.44, 11.49, 21.66], [4.89, 5.28, 21.67], [3.44, 2.21, 21.72], [4.89, 8.4, 21.72], [0.0, 3.04, 21.98], [2.77, 9.34, 22.05], [2.12, 3.99, 22.31], [0.67, 10.18, 22.32], [2.12, 7.11, 22.37], [0.67, 0.9, 22.37], [2.77, 0.62, 23.2], [0.0, 6.81, 23.32], [3.45, 6.54, 24.13], [4.9, 0.32, 24.16], [3.45, 9.67, 24.2], [4.91, 3.43, 24.2], [5.54, 10.49, 24.48], [2.8, 4.38, 24.5], [2.11, 11.43, 24.77], [0.7, 5.2, 24.77], [2.15, 2.15, 24.85], [0.68, 8.35, 24.85], [2.78, 8.08, 25.67], [5.58, 1.86, 25.82], [3.51, 1.55, 26.62], [4.88, 7.79, 26.6], [3.5, 4.66, 26.6], [4.91, 10.97, 26.75], [0.07, 5.43, 26.9], [2.76, 11.88, 26.91], [2.17, 6.4, 27.19], [0.77, 0.29, 27.29], [2.13, 9.7, 27.36], [0.71, 3.34, 27.38], [2.77, 3.11, 27.91], [5.54, 9.31, 28.26], [3.54, 9.05, 29.13], [4.06, 2.57, 29.63], [4.93, 6.08, 28.95], [2.93, 6.98, 29.29], [0.9, 7.73, 29.41], [5.4, 4.5, 41.28], [4.02, 3.41, 40.76], [5.41, 6.38, 40.72], [5.4, 2.16, 40.31], [4.02, 3.8, 38.96], [5.4, 2.63, 38.45], [4.02, 5.74, 38.41], [4.02, 1.48, 37.91], [5.41, 3.14, 36.62], [4.02, 1.98, 36.09], [5.41, 5.08, 36.09], [5.41, 0.81, 35.57], [4.03, 2.46, 34.27], [5.42, 1.29, 33.73], [4.01, 4.42, 33.79], [4.0, 6.34, 33.28], [-0.09, 1.77, 31.93], [3.91, 6.84, 31.41], [5.4, 3.7, 31.42], [5.32, 5.65, 30.85], [5.4, 10.7, 41.28], [4.02, 9.61, 40.76], [5.41, 0.18, 40.72], [5.4, 8.35, 40.31], [4.02, 10.0, 38.96], [5.4, 8.83, 38.45], [4.02, 11.94, 38.41], [4.02, 7.68, 37.91], [5.41, 9.34, 36.62], [4.02, 8.18, 36.09], [5.41, 11.28, 36.09], [5.41, 7.01, 35.57], [4.0, 8.69, 34.28], [5.38, 7.52, 33.75], [4.02, 10.63, 33.76], [4.03, 0.13, 33.19], [5.31, 8.05, 31.95], [4.05, 0.66, 31.28], [5.41, 10.04, 31.39], [-0.09, 11.91, 30.77], [2.63, 4.5, 41.28], [1.25, 3.41, 40.76], [2.64, 6.38, 40.72], [2.63, 2.16, 40.31], [1.25, 3.8, 38.96], [2.64, 2.63, 38.45], [1.25, 5.74, 38.41], [1.25, 1.48, 37.91], [2.64, 3.14, 36.62], [1.25, 1.98, 36.09], [2.64, 5.08, 36.09], [2.64, 0.81, 35.56], [1.26, 2.46, 34.26], [2.65, 1.3, 33.71], [1.25, 4.4, 33.72], [1.23, 6.34, 33.22], [2.64, 1.8, 31.9], [1.14, 6.89, 31.4], [2.58, 3.75, 31.33], [2.54, 5.73, 30.79], [2.63, 10.7, 41.28], [1.25, 9.61, 40.76], [2.64, 0.18, 40.72], [2.63, 8.35, 40.31], [1.25, 10.0, 38.96], [2.64, 8.83, 38.45], [1.25, 11.94, 38.41], [1.25, 7.68, 37.91], [2.64, 9.34, 36.62], [1.25, 8.18, 36.09], [2.64, 11.28, 36.09], [2.63, 7.01, 35.57], [1.24, 8.69, 34.27], [2.61, 7.51, 33.75], [1.27, 10.62, 33.72], [1.27, 0.14, 33.19], [2.57, 8.04, 31.94], [1.28, 0.55, 31.36], [2.66, 10.02, 31.36], [2.65, 11.92, 30.75]], "largest_force_eV_per_A": 0.056}, "notes_on_the_results": {"known_limit": "Against measurements of liquid metals on crystals with a gap, this method's works of separation did worse than predicting no change. They are those of ideal, clean faces, and can be many times the measured ones, above all on diamond, SiC and nitrides. ", "warnings": ["Alone, the slab of CoAsS has states deep in its gap, as a face that isn't fully reconstructed does. Its bare levels, the dipole and the work may therefore be far from a real surface's, and so may the line-up where the crystals hardly bond.", "The crystals have begun to react or mix, and the values include that. These atoms have lost at least half of their shortest bonds to their own crystal, and are bonded to the other: 1 As of CoAsS (from S to Pt)."]}, "run_times": ["structure search with the learned potential PET-MAD and D3 (188 atoms): 560 s on 16 vCPUs (AMD EPYC).", "r²SCAN+rVV10 potentials and edges of a bulk crystal in our DFT code (12 atoms): 11 s on 16 vCPUs (Intel Xeon).", "HSE06 band edges of a bulk crystal in our DFT code (12 atoms): 16 s on 16 vCPUs (AMD EPYC).", "r²SCAN+rVV10 relaxation of a slab in our DFT code, 3 runs (80 to 188 atoms): 268 to 1,255 s each on 16 vCPUs (Intel Xeon).", "r²SCAN+rVV10 single point of a slab in our DFT code (188 atoms): 554 s on 60 vCPUs (Intel Xeon).", "r²SCAN+rVV10 single point of a slab in our DFT code, 2 runs (80 to 108 atoms): 153 to 402 s each on 16 vCPUs (Intel Xeon)."]}